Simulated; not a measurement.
{"formula": "Sr2IrSi2", "space_group": "C2/m", "property": "plasma frequency and Fermi velocity", "method": {"name": "r²SCAN", "program": "The DFT code and BoltzTraP2 26.3.1", "known_error": "In our tests on 28 metals, its plasma frequencies missed the measured ones by 13% in the median and were mostly too high, most of all in the magnets Fe and FeSn, at 1.7 and 2.6 times the measured."}, "notes": ["BoltzTraP2 interpolated the bands from 248 irreducible k-points. The sums over the Fermi surface are at 300 K, without spin–orbit coupling. The plasma frequency is Drude's, unscreened. All electrons are taken to have one mean free path λ, which isn't calculated. Correlations that make electrons heavier are left out."], "values": {"plasma_frequency_eV": 2.71, "rms_fermi_velocity_1e5_m_per_s": 4.41, "resistivity_times_mean_free_path_1e-16_ohm_m2": 31.2, "lowest_plasma_frequency_eV": 1.79, "highest_plasma_frequency_eV": 3.57, "resistivity_times_mean_free_path_along_best_axis_1e-16_ohm_m2": 18.2, "resistivity_times_mean_free_path_along_worst_axis_1e-16_ohm_m2": 66.2}, "structure": {"cell": {"a": 12.131, "b": 4.332, "c": 10.649, "beta": 121.36}, "sites": [["Sr", "4i", 0.0089, 0, 0.1696], ["Sr", "4i", 0.1812, 0, 0.6008], ["Ir", "4i", 0.2835, 0, 0.1277], ["Si", "4i", 0.3192, 0, 0.9295], ["Si", "4i", 0.5096, 0, 0.6272]], "relaxed_in": "r²SCAN", "starting_structure": "a guess, made by putting other elements into a known structure and scaling its cell"}, "ground_state": {"method": "r²SCAN", "program": "dft", "energy_above_hull_meV_per_atom": 91, "magnetic_order": "none"}, "notes_on_the_results": {"notes": ["The plasma frequency is 3.57 eV along b, 2.45 along [101] and 1.79 at 7° from [10−1], with a root mean square of 2.71. On their own k-mesh, these sums have 0.34 states per eV and atom at the Fermi level.", "The resistivity times λ is 18.2 × 10⁻¹⁶ Ω m² along b, 38.3 at 19° from the normal to the bc plane and 66.2 at 19° from c, with a harmonic mean of 31.2."]}, "run_times": {"this_property": ["r²SCAN single point with band energies, 3 runs (10 atoms, 200 k-points): from 9 s (bands at 112 k-points) to 18 s (bands at 248 k-points) on 16 vCPUs (AMD EPYC), summing to 44 s.", "BoltzTraP2, band interpolation and Boltzmann transport, 2 runs (10 atoms, 6 bands): 2 s (112 irreducible k-points) and 3 s (248 irreducible k-points) on 4 vCPUs (AMD EPYC).", "Together these used 12 vCPU-minutes."]}}